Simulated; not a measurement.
{"formula": "Fr2Pb2Ge2O7", "space_group": "P-3m1", "property": "band gap", "method": {"name": "HSE06, without phonons or spin–orbit coupling, but for the values that name the coupling", "program": "dft", "known_error": "In our tests on crystals other than halides to which it gave 4 to 6 eV, HSE06 missed 14 measured band gaps by 0.4 eV on average, nearly always too narrow, and 28 edges of absorption by as much, either way."}, "notes": ["HSE06's band edges were sought on its k-mesh, at points where the ground state's bands lie at or near their edges, and where its own levels pointed to a narrower gap. So a place that symmetry doesn't fix is usually taken from those bands, and is only rough.", "The change that spin–orbit coupling makes to the gap is from HSE06 made self-consistent with it.", "Coordinates of k are in the reciprocal axes of the conventional cell.", "The remaining notes are on the crystal's structure and ground state.", "Nearly all the compounds of Fr from which the hull is built are copies of like elements' compounds, so a missing competing phase is likelier than usual."], "values": {"band_gap_eV": 4.42, "gap_type": "indirect", "valence_top_at": "near k = (0.23, 0.22, 0.47)", "conduction_bottom_at": "K", "least_direct_gap_eV": 4.52, "least_direct_gap_at": "K", "band_gap_with_spin_orbit_eV": 4.34, "least_direct_gap_with_spin_orbit_eV": 4.45}, "structure": {"cell": {"a": 5.959, "c": 8.832}, "sites": [["Fr", "2d", "1/3", "2/3", 0.4032], ["Pb", "2d", "1/3", "2/3", 0.8852], ["Ge", "2c", 0, 0, 0.2007], ["O", "1a", 0, 0, 0], ["O", "6i", 0.1609, 0.8391, 0.7364]], "relaxed_in": "r²SCAN", "starting_structure": "a guess, made by putting other elements into another crystal's structure, with its cell estimated from like compounds, by learned potentials and a fit to DFT's volumes"}, "ground_state": {"method": "r²SCAN", "program": "dft", "energy_above_hull_meV_per_atom": 0, "band_gap_eV": 3.78, "band_gap_with_spin_orbit_eV": 3.69, "magnetic_order": "none"}, "run_times": {"this_property": ["HSE06 single point with band energies, 3 runs (13 atoms): from 8 s (18 k-points, bands at 1 k-point) to 25 s (36 k-points, bands at 6 k-points) on 16 vCPUs, summing to 49 s.", "HSE06+SOC single point with band energies (13 atoms, 18 k-points, bands at 1 k-point): 2.6 min on 32 vCPUs (AMD EPYC).", "Together these used 98 vCPU-minutes."]}}